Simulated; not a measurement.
{"material": "P6/mmm NbB₂(10-11) on R-3c Ga₂O₃(0001)", "family": "metals on semiconductors and insulators", "design": {"substrate": "Ga2O3 R-3c", "film": "NbB2", "fit": 1}, "method": "One abrupt interface between two stoichiometric slabs in vacuum, at 0 K, with the film strained to the substrate. Indices are on the axes of each space group's standard setting. Each crystal was relaxed beforehand in r²SCAN+rVV10 in VASP. The learned potential PET-MAD ranked its faces and endings, and with D3 chose the arrangement, and but for magnetic metals and some other magnets set the film's thinning and inner displacements and each slab's far face, which DFT holds as they are. r²SCAN+rVV10 in our DFT code (PAW, 480 eV, dipole correction) relaxed up to 6 Å on each side of the interface, and the same atoms of each slab alone, for up to three pairs of endings. The values are those of the pair with the highest work of separation less the cost of its two cuts, which is the potential's less what the bare slabs gain in DFT. Band edges are those of the unstrained bulk crystals in HSE06, plus any spin–orbit shift from r²SCAN in VASP, lined up by the atoms' potentials in each slab's middle, and followed to the interface along any field there.", "check_against_measurements": {"summary": "The barriers were compared with published measurements on 249 pairs, whatever face was measured and with a pair's two barriers related by its measured gap, and were 0.45 eV off for electrons and 0.53 for holes (root mean square), with the largest misses on wide gaps. Their differences between two substrates under one metal beat predicting none, though for electrons only narrowly without the gaps of over 5 eV, but those between two metals on one substrate didn't: they were 0.44 eV off against 0.38, though 70% of those measured at 0.2 eV or more had the right sign. The works were compared with those of 62 pairs, mostly from liquid drops on ceramics or glass and then raised by 28% (the median by which the solid metals' calculated surface energies exceed their liquids' measured surface tensions), and were 0.76 J/m² too high on average, most of all on nitrides, SiC and diamond, and their differences were worse than predicting none (1.04 against 0.54 J/m²). The dipole is unchecked. Where two metals' barriers were calculated to differ by 0.65 eV or more, the measured difference was typically a third of that, so a ranking of metals is the calculation's, and may not hold in real contacts. The 25 electron barriers that were calculated at 0.6 eV or less, with 1.5 eV or more for holes, were 0.5 eV too low on average. About a fifth of the library was added after this comparison: most of its magnets, ordered alloys and semimetals, every crystal of over 24 atoms, and those with Pr, Nd or a noble gas. Eleven electron barriers with those metals, seven of them Cr's, were then 0.77 eV off, or 0.43 without Cr on BN, which was 2.2 eV too low. Three more were stopped unfinished.", "properties": {"electron barrier": {"bar": "missed, with an error in a change of substrate of 0.63 eV, against a bar of 0.40 and 1.31 for predicting no change", "least_change_taken_as_resolved": "0.65 eV"}, "hole barrier": {"bar": "missed, with an error in a change of substrate of 0.80 eV, against a bar of 0.40 and 1.71 for predicting no change", "least_change_taken_as_resolved": "0.8 eV"}}, "failed": {"a barrier's change between two metals on one substrate": "an error of 0.44 eV, against a bar of 0.40 and 0.38 for predicting no change", "work of separation": "an error in a change of 1.04 J/m², against a bar of 0.45 and 0.54 for predicting no change"}}, "known_limit": "Against measurements of liquid metals on crystals with a gap, this method's works of separation did worse than predicting no change. They are those of ideal, clean faces, and can be many times the measured ones, above all on diamond, SiC and nitrides. Our DFT code often warns that a k-mesh, which is shifted off Γ, lacks the crystal's symmetry. For 107 bulk crystals with that warning, the HSE06 gaps were within 0.1 eV of VASP's. Its effect on the slabs is untested.", "warnings": ["Nothing tests how far the two crystals would react in time, or whether this interface could be grown. Other faces, endings or oxygen contents can give very different values."], "substrate": {"formula": "Ga2O3", "space_group": "R-3c", "lattice_lengths_A": [4.985, 4.985, 13.421], "face": "(0001)", "cells_in_the_ending": 1, "outer_planes_before_relaxing": "Ga, O₃ at 0.8 Å, Ga at 1.6 Å, Ga at 2.2 Å", "on_the_relaxed_bare_face": "each element's outermost atom lies at a depth of 0.0 Å for Ga and 0.1 Å for O", "hse06_gap_eV": 4.63, "r2scan_rvv10_gap_without_spin_orbit_coupling_eV": 3.53, "spin_orbit_coupling_included": true, "bare_ionisation_energy_eV": 7.95, "bare_electron_affinity_eV": 3.31}, "film": {"formula": "NbB2", "space_group": "P6/mmm", "lattice_lengths_A": [3.098, 3.098, 3.32], "face": "(10-11)", "cells_in_the_ending": 1, "outer_planes_before_relaxing": "B, Nb at 0.3 Å, B at 0.7 Å, B at 2.1 Å", "on_the_relaxed_bare_face": "each element's outermost atom lies at a depth of 0.0 Å for B and 0.4 Å for Nb", "note": "The lattice lengths are the unstrained crystal's, and the bare levels the strained film's.", "bare_work_function_eV": 4.4}, "fit": "5 cells of NbB₂(10-11) on 3 of Ga₂O₃(0001), with [4-51-3] along [10-10], in 64.6 Å² and 210 atoms; the film is strained by +1.1% and −3.5% in the plane and +0.9% along its normal", "values": {"electron_barrier_eV": 1.55, "hole_barrier_eV": 3.09, "work_of_separation_J_per_m2": 1.29, "shortest_distance_across_A": 2.08, "interface_dipole_eV": -0.46}, "standard_errors": {}, "definitions": {"electron_barrier_eV": "The substrate's conduction edge less the Fermi level.", "hole_barrier_eV": "The Fermi level less the substrate's valence edge.", "work_of_separation_J_per_m2": "The energy to part the interface into two relaxed slabs, with the film still strained.", "shortest_distance_across_A": "The shortest distance between an atom of the substrate and one of the film.", "interface_dipole_eV": "How far joining raises the film's levels against the substrate's, from where a common vacuum level puts them."}, "search": ["the learned potential PET-MAD, with D3's dispersion, relaxed 32 placings, and has a work of separation of 1.54 J/m² for this one", "Ga₂O₃ ends, before relaxing and in one cell of its face, in Ga, O₃ at 0.8 Å, Ga at 1.6 Å, Ga at 2.2 Å", "NbB₂ ends, before relaxing and in one cell of its face, in B, Nb at 0.3 Å, B at 0.7 Å, B at 2.1 Å"], "other_endings": [], "bonding": "shortest distance across 2.08 Å (B–Ga, the film's atom first); contacts within 1.17 times their covalent radii and 0.7 Å of both atoms' shortest: B–Ga 4.6 per nm² at 2.08–2.26 Å, Nb–O 4.6 per nm² at 2.48–2.62 Å", "structure": {"cell_A": [[0.0, 8.635, 0.0], [-7.478, -4.318, 0.0], [0.0, 0.0, 43.2]], "symbols": "Ga O O O Ga Ga O O O Ga Ga O O O Ga Ga O O O Ga Ga O O O Ga Ga O O O Ga Ga O O O Ga Ga O O O Ga Ga O O O Ga Ga O O O Ga Ga O O O Ga Ga O O O Ga Ga O O O Ga Ga O O O Ga Ga O O O Ga Ga O O O Ga Ga O O O Ga Ga O O O Ga Ga O O O Ga Ga O O O Ga Ga O O O Ga Ga O O O Ga Ga O O O Ga Ga O O O Ga B Nb B B Nb B B Nb B B Nb B B Nb B B Nb B B Nb B B Nb B B Nb B B Nb B B Nb B B Nb B B Nb B B Nb B B Nb B B Nb B B Nb B B Nb B B Nb B B Nb B B Nb B B Nb B B Nb B B Nb B B Nb B B Nb B B Nb B B Nb B B Nb B B Nb B", "substrate_atoms": 120, "positions_from_the_learned_potential_A": [[-4.99, 2.88, 6.98], [-3.22, 2.94, 7.12], [-5.92, 4.38, 7.12], [-0.83, 1.32, 7.12], [-2.49, 1.44, 8.01], [-2.49, 4.32, 8.36], [-1.73, 2.78, 9.36], [-4.03, 1.43, 9.36], [-1.72, 0.11, 9.36], [-4.99, 2.88, 10.21], [-2.49, 1.44, 10.77], [-5.74, 1.57, 11.61], [-3.47, 2.88, 11.61], [-5.74, 4.19, 11.61], [-2.49, 4.32, 12.43], [-4.99, 2.88, 13.02], [-4.23, 1.31, 13.84], [-4.01, 4.32, 13.84], [-1.74, 3.01, 13.84], [-2.49, 1.44, 14.67], [-2.49, 4.32, 15.26], [-3.25, 0.13, 16.08], [-0.98, 1.44, 16.08], [-3.25, 2.75, 16.08], [-4.99, 2.88, 16.9], [-2.49, 1.44, 17.49], [-4.22, 4.19, 18.34], [-6.49, 2.87, 18.31], [-4.23, 1.56, 18.35], [-2.49, 4.33, 19.15], [-4.99, 2.87, 19.73], [-3.25, 2.95, 20.62], [-5.97, 4.34, 20.49], [-0.81, 1.37, 20.53], [-2.55, 1.39, 21.42], [-2.49, 4.39, 21.96], [-1.91, 3.04, 23.17], [-4.07, 1.27, 22.97], [-1.7, 0.19, 22.62], [-4.96, 2.89, 23.22], [-0.0, 2.88, 6.98], [-5.71, -1.38, 7.12], [-0.94, 4.38, 7.12], [-3.32, 5.63, 7.12], [-4.99, 5.76, 8.01], [-4.99, 0.0, 8.36], [-4.22, -1.54, 9.36], [-6.53, -2.88, 9.36], [-4.21, 4.42, 9.36], [-0.0, 2.88, 10.21], [-4.99, -2.88, 10.77], [-0.76, 1.57, 11.61], [-5.97, -1.44, 11.61], [-0.76, 4.19, 11.61], [-4.99, -0.0, 12.43], [-0.0, 2.88, 13.02], [-6.72, -3.01, 13.84], [-6.5, -0.0, 13.84], [-4.23, -1.31, 13.84], [-4.99, 5.76, 14.67], [-4.99, -0.0, 15.26], [-5.74, 4.45, 16.08], [-3.47, 5.76, 16.08], [-5.74, -1.57, 16.08], [-0.0, 2.88, 16.9], [-4.99, 5.76, 17.49], [-6.73, -0.12, 18.36], [-1.52, 2.9, 18.33], [-6.72, -2.73, 18.3], [-4.98, -0.02, 19.13], [-0.01, 2.91, 19.73], [-5.74, -1.33, 20.56], [-0.99, 4.33, 20.65], [-3.25, 5.67, 20.59], [-5.01, -2.89, 21.48], [-5.04, -0.03, 21.93], [-4.33, -1.49, 22.97], [-6.57, -2.91, 22.68], [-4.21, 4.44, 22.64], [-0.06, 2.83, 23.28], [-2.49, 7.2, 6.98], [-0.73, 7.26, 7.12], [-3.43, 0.06, 7.12], [-5.82, 1.32, 7.12], [-0.0, 5.76, 8.01], [-0.0, 0.0, 8.36], [-6.71, 2.78, 9.36], [-1.54, 5.75, 9.36], [-6.7, 0.11, 9.36], [-2.49, -1.44, 10.21], [-0.0, 5.76, 10.77], [-3.25, 5.89, 11.61], [-0.98, 7.2, 11.61], [-3.25, -0.13, 11.61], [-0.0, 8.64, 12.43], [-2.49, 7.2, 13.02], [-1.74, 5.63, 13.84], [-1.51, -0.0, 13.84], [-6.72, 3.01, 13.84], [-0.0, 5.76, 14.67], [-0.0, 8.64, 15.26], [-0.76, 4.45, 16.08], [-5.97, 1.44, 16.08], [-0.76, 7.07, 16.08], [-2.49, 7.2, 16.9], [-0.0, 5.76, 17.49], [-1.73, -0.13, 18.33], [-4.0, -1.44, 18.32], [-1.73, 5.88, 18.33], [-7.46, 4.33, 19.08], [-2.48, 7.19, 19.71], [-0.75, 7.28, 20.55], [-3.51, -0.03, 20.57], [-5.76, 1.35, 20.64], [-0.0, 5.79, 21.59], [-0.01, 0.01, 21.81], [-6.76, 2.9, 22.85], [-1.53, 5.8, 22.96], [-6.73, 0.09, 22.79], [-2.52, -1.3, 23.28], [-5.12, 3.16, 36.22], [-7.42, 2.77, 35.82], [-5.31, 1.55, 35.78], [-4.36, 1.0, 34.17], [-5.22, 3.22, 33.82], [-3.12, 2.01, 33.48], [-6.63, 2.31, 32.07], [-4.51, 1.09, 31.72], [-5.41, 3.33, 31.37], [-4.42, 2.76, 29.97], [-6.82, 2.42, 29.61], [-4.7, 1.2, 29.27], [-6.73, 4.09, 27.85], [-4.61, 2.87, 27.53], [-6.99, 2.49, 27.15], [-6.01, 1.92, 25.66], [-6.85, 4.15, 25.49], [-4.74, 2.96, 25.26], [-6.61, 0.57, 36.22], [-1.44, 4.5, 35.82], [-6.81, -1.04, 35.78], [-5.86, -1.59, 34.17], [-6.71, 0.63, 33.82], [-4.61, -0.58, 33.48], [-0.64, 4.03, 32.07], [-6.01, -1.5, 31.72], [-6.91, 0.74, 31.37], [-5.92, 0.17, 29.97], [-0.84, 4.15, 29.61], [-6.2, -1.39, 29.27], [-0.74, 5.82, 27.85], [-6.1, 0.27, 27.54], [-1.0, 4.25, 27.14], [-7.47, -0.63, 25.68], [-0.92, 5.89, 25.4], [-6.22, 0.35, 25.13], [-0.63, 2.3, 36.22], [-2.93, 1.9, 35.82], [-0.83, 0.69, 35.78], [-7.35, -4.18, 34.17], [-0.73, 2.36, 33.82], [-6.11, -3.17, 33.48], [-2.14, 1.44, 32.07], [-0.03, 0.23, 31.72], [-0.92, 2.47, 31.37], [-7.41, -2.42, 29.97], [-2.33, 1.55, 29.61], [-0.22, 0.33, 29.26], [-2.24, 3.23, 27.84], [-0.12, 2.01, 27.53], [-2.5, 1.65, 27.13], [-1.5, 1.08, 25.64], [-2.35, 3.31, 25.4], [-0.2, 2.06, 25.26], [-3.62, 5.76, 36.22], [-5.93, -3.28, 35.82], [-3.82, 4.14, 35.78], [-2.87, 3.59, 34.17], [-3.72, 5.81, 33.82], [-1.62, 4.6, 33.48], [-5.13, 4.9, 32.07], [-3.02, 3.68, 31.72], [-3.92, 5.92, 31.37], [-2.93, 5.35, 29.97], [-5.32, 5.01, 29.61], [-3.21, 3.78, 29.27], [-5.23, -1.95, 27.85], [-3.11, 5.46, 27.55], [-5.48, 5.11, 27.16], [-4.49, 4.55, 25.69], [-5.32, -1.86, 25.44], [-3.23, 5.51, 25.21], [-2.13, -0.29, 36.22], [-4.43, -0.69, 35.82], [-2.32, 6.73, 35.78], [-1.37, 6.18, 34.17], [-2.23, -0.23, 33.82], [-0.13, 7.19, 33.48], [-3.63, -1.15, 32.07], [-1.52, 6.27, 31.72], [-2.42, -0.12, 31.37], [-1.43, -0.69, 29.97], [-3.83, -1.03, 29.61], [-1.71, 6.38, 29.27], [-3.73, 0.64, 27.84], [-1.62, -0.59, 27.52], [-3.99, -0.93, 27.14], [-3.0, -1.52, 25.68], [-3.89, 0.74, 25.41], [-1.73, -0.52, 25.19]], "relaxed_positions_A": [[-4.99, 2.88, 6.98], [-3.22, 2.94, 7.12], [-5.92, 4.38, 7.12], [-0.83, 1.32, 7.12], [-2.49, 1.44, 8.01], [-2.49, 4.32, 8.36], [-1.73, 2.78, 9.36], [-4.03, 1.43, 9.36], [-1.72, 0.11, 9.36], [-4.99, 2.88, 10.21], [-2.49, 1.44, 10.77], [-5.74, 1.57, 11.61], [-3.47, 2.88, 11.61], [-5.74, 4.19, 11.61], [-2.49, 4.32, 12.43], [-4.99, 2.88, 13.02], [-4.23, 1.31, 13.84], [-4.01, 4.32, 13.84], [-1.74, 3.01, 13.84], [-2.49, 1.44, 14.67], [-2.49, 4.32, 15.26], [-3.25, 0.13, 16.08], [-0.98, 1.44, 16.08], [-3.25, 2.75, 16.08], [-4.99, 2.88, 16.9], [-2.49, 1.44, 17.49], [-4.22, 4.19, 18.32], [-6.49, 2.88, 18.29], [-4.23, 1.56, 18.32], [-2.49, 4.33, 19.14], [-4.99, 2.87, 19.72], [-3.25, 2.96, 20.58], [-5.97, 4.34, 20.47], [-0.82, 1.37, 20.53], [-2.55, 1.42, 21.49], [-2.49, 4.39, 21.93], [-1.91, 2.95, 23.05], [-4.07, 1.25, 22.93], [-1.69, 0.15, 22.61], [-4.95, 2.87, 23.18], [-0.0, 2.88, 6.98], [-5.71, -1.38, 7.12], [-0.94, 4.38, 7.12], [-3.32, 5.63, 7.12], [-4.99, 5.76, 8.01], [-4.99, 0.0, 8.36], [-4.22, -1.54, 9.36], [-6.53, -2.88, 9.36], [-4.21, 4.42, 9.36], [-0.0, 2.88, 10.21], [-4.99, -2.88, 10.77], [-0.76, 1.57, 11.61], [-5.97, -1.44, 11.61], [-0.76, 4.19, 11.61], [-4.99, 0.0, 12.43], [0.0, 2.88, 13.02], [-6.72, -3.01, 13.84], [-6.5, 0.0, 13.84], [-4.23, -1.31, 13.84], [-4.99, 5.76, 14.67], [-4.99, 0.0, 15.26], [-5.74, 4.45, 16.08], [-3.47, 5.76, 16.08], [-5.74, -1.57, 16.08], [0.0, 2.88, 16.9], [-4.99, 5.76, 17.49], [-6.72, -0.12, 18.33], [-1.52, 2.9, 18.31], [-6.73, -2.74, 18.29], [-4.98, -0.01, 19.14], [-0.01, 2.9, 19.73], [-5.74, -1.34, 20.53], [-0.99, 4.34, 20.61], [-3.25, 5.67, 20.57], [-5.01, -2.89, 21.49], [-5.04, -0.05, 21.91], [-4.32, -1.52, 22.9], [-6.56, -2.93, 22.68], [-4.21, 4.43, 22.64], [-0.08, 2.81, 23.22], [-2.49, 7.2, 6.98], [-0.73, 7.26, 7.12], [-3.43, 0.06, 7.12], [-5.82, 1.32, 7.12], [-0.0, 5.76, 8.01], [-0.0, 0.0, 8.36], [-6.71, 2.78, 9.36], [-1.54, 5.75, 9.36], [-6.7, 0.11, 9.36], [-2.49, -1.44, 10.21], [-0.0, 5.76, 10.77], [-3.25, 5.89, 11.61], [-0.98, 7.2, 11.61], [-3.25, -0.13, 11.61], [0.0, 8.64, 12.43], [-2.49, 7.2, 13.02], [-1.74, 5.63, 13.84], [-1.51, 0.0, 13.84], [-6.72, 3.01, 13.84], [0.0, 5.76, 14.67], [0.0, 8.64, 15.26], [-0.76, 4.45, 16.08], [-5.97, 1.44, 16.08], [-0.76, 7.07, 16.08], [-2.49, 7.2, 16.9], [0.0, 5.76, 17.49], [-1.73, -0.13, 18.31], [-4.0, -1.44, 18.3], [-1.74, 5.88, 18.31], [-7.46, 4.32, 19.08], [-2.48, 7.2, 19.72], [-0.74, 7.28, 20.53], [-3.49, -0.01, 20.55], [-5.76, 1.34, 20.6], [0.0, 5.78, 21.57], [-0.0, 0.0, 21.8], [-6.74, 2.88, 22.79], [-1.53, 5.78, 22.92], [-6.73, 0.06, 22.74], [-2.52, -1.33, 23.25], [-5.15, 3.17, 36.26], [-7.46, 2.77, 35.86], [-5.35, 1.55, 35.82], [-4.4, 1.0, 34.21], [-5.25, 3.22, 33.86], [-3.15, 2.01, 33.52], [-6.66, 2.31, 32.11], [-4.55, 1.09, 31.76], [-5.45, 3.33, 31.41], [-4.46, 2.76, 30.01], [-6.84, 2.41, 29.66], [-4.72, 1.19, 29.29], [-6.73, 4.07, 27.89], [-4.61, 2.85, 27.53], [-6.98, 2.48, 27.19], [-6.01, 1.91, 25.66], [-6.86, 4.13, 25.52], [-4.74, 2.93, 25.26], [-6.65, 0.58, 36.26], [-1.47, 4.5, 35.86], [-6.84, -1.04, 35.82], [-5.89, -1.59, 34.21], [-6.75, 0.63, 33.86], [-4.65, -0.58, 33.52], [-0.68, 4.03, 32.11], [-6.04, -1.5, 31.76], [-6.94, 0.74, 31.41], [-5.95, 0.17, 30.01], [-0.86, 4.14, 29.65], [-6.22, -1.4, 29.29], [-0.75, 5.8, 27.88], [-6.09, 0.25, 27.58], [-1.0, 4.22, 27.18], [-7.47, -0.66, 25.66], [-0.89, 5.85, 25.46], [-6.21, 0.33, 25.17], [-0.67, 2.3, 36.26], [-2.97, 1.91, 35.86], [-0.86, 0.69, 35.82], [-7.39, -4.18, 34.21], [-0.77, 2.36, 33.86], [-6.14, -3.17, 33.52], [-2.17, 1.44, 32.11], [-0.06, 0.23, 31.76], [-0.96, 2.47, 31.41], [-7.45, -2.42, 30.01], [-2.35, 1.55, 29.65], [-0.24, 0.33, 29.29], [-2.24, 3.21, 27.88], [-0.11, 1.99, 27.53], [-2.49, 1.63, 27.17], [-1.51, 1.06, 25.61], [-2.34, 3.27, 25.46], [-0.21, 2.04, 25.25], [-3.66, 5.76, 36.26], [-5.96, -3.27, 35.86], [-3.85, 4.14, 35.82], [-2.9, 3.59, 34.21], [-3.76, 5.81, 33.86], [-1.66, 4.6, 33.52], [-5.16, 4.9, 32.11], [-3.05, 3.68, 31.76], [-3.95, 5.92, 31.41], [-2.96, 5.35, 30.01], [-5.34, 5.0, 29.66], [-3.23, 3.78, 29.29], [-5.23, -1.97, 27.89], [-3.1, 5.43, 27.58], [-5.48, 5.09, 27.19], [-4.5, 4.53, 25.66], [-5.31, -1.89, 25.48], [-3.22, 5.48, 25.25], [-2.16, -0.29, 36.26], [-4.47, -0.68, 35.86], [-2.36, 6.73, 35.82], [-1.41, 6.18, 34.21], [-2.26, -0.23, 33.86], [-0.16, 7.19, 33.52], [-3.67, -1.15, 32.11], [-1.56, 6.27, 31.76], [-2.45, -0.12, 31.41], [-1.47, -0.69, 30.01], [-3.84, -1.05, 29.66], [-1.73, 6.37, 29.29], [-3.74, 0.62, 27.88], [-1.62, -0.62, 27.53], [-3.99, -0.96, 27.18], [-3.0, -1.54, 25.65], [-3.88, 0.72, 25.46], [-1.72, -0.55, 25.2]], "largest_force_eV_per_A": 0.063}, "run_times": ["structure search with the learned potential PET-MAD and D3 (210 atoms): 646 s on 16 vCPUs (AMD EPYC).", "r²SCAN+rVV10 potentials and edges of a bulk crystal in our DFT code (10 atoms): 5 s on 16 vCPUs (AMD EPYC).", "HSE06 band edges of a bulk crystal in our DFT code (10 atoms): 7 s on 16 vCPUs (AMD EPYC).", "r²SCAN+rVV10 relaxation of a slab in our DFT code, 3 runs (90 to 210 atoms): 78 to 436 s each on 16 vCPUs (Intel Xeon).", "r²SCAN+rVV10 single point of a slab in our DFT code, 3 runs (90 to 210 atoms): 46 to 298 s each on 16 vCPUs (AMD EPYC, Intel Xeon)."]}